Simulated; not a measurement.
{"material": "P2₁3 RuSi(100) on Fm-3m CdO(100)", "family": "junctions of semiconductors and insulators", "design": {"substrate": "CdO", "film": "RuSi", "fit": 1}, "method": "One abrupt interface between two stoichiometric slabs in vacuum, at 0 K, with the film strained to the substrate. Indices are on the axes of each space group's standard setting. Each crystal was relaxed beforehand in r²SCAN+rVV10 in VASP. The learned potential PET-MAD ranked its faces and endings, and with D3 chose the arrangement, and but for magnetic metals and some other magnets set the film's thinning and inner displacements and each slab's far face, which DFT holds as they are. r²SCAN+rVV10 in our DFT code (PAW, 480 eV, dipole correction) relaxed up to 6 Å on each side of the interface, and the same atoms of each slab alone, for up to three pairs of endings. The values are those of the pair with the highest work of separation less the cost of its two cuts, which is the potential's less what the bare slabs gain in DFT. Band edges are those of the unstrained bulk crystals in HSE06, plus any spin–orbit shift from r²SCAN in VASP, lined up by the atoms' potentials in each slab's middle, and followed to the interface along any field there.", "check_against_measurements": {"summary": "The valence offsets were compared with published measurements on 103 pairs, whatever face was measured, and the conduction offsets on 40, many of them derived from measured gaps. They were 0.91 and 0.93 eV off (root mean square). Half of the valence offsets were within 0.38 eV, but 19 missed by over 1 eV, and the worst by 3.9 eV. Sorted afterwards, those with a face that is said to be made neutral by a partly filled plane, or with a warning of a field, did no better than predicting no change, and those with a gap of over 6 eV were about 1.2 eV off. The work and the dipole are unchecked. About a fifth of the library was added after this comparison: most of its magnets, ordered alloys and semimetals, every crystal of over 24 atoms, and those with Pr, Nd or a noble gas.", "properties": {"valence offset": {"bar": "missed, with a mean error in a change of 0.92 eV, against a bar of 0.35 and 1.76 for predicting no change", "least_change_taken_as_resolved": "0.95 eV"}, "conduction offset": {"bar": "missed, with a mean error in a change of 0.70 eV, against a bar of 0.35 and 1.42 for predicting no change", "least_change_taken_as_resolved": "0.95 eV"}}}, "known_limit": "Our DFT code often warns that a k-mesh, which is shifted off Γ, lacks the crystal's symmetry. For 107 bulk crystals with that warning, the HSE06 gaps were within 0.1 eV of VASP's. Its effect on the slabs is untested.", "warnings": ["Nothing tests how far the two crystals would react in time, or whether this interface could be grown. Other faces, endings or oxygen contents can give very different values."], "caution": "Some of these results are doubtful; see the notes after them.", "substrate": {"formula": "CdO", "space_group": "Fm-3m", "lattice_lengths_A": [4.706, 4.706, 4.706], "face": "(100)", "cells_in_the_ending": 1, "outer_planes_before_relaxing": "CdO, CdO at 2.4 Å", "on_the_relaxed_bare_face": "each element's outermost atom lies at a depth of 0.0 Å for O and 0.0 Å for Cd", "hse06_gap_eV": 0.88, "r2scan_rvv10_gap_without_spin_orbit_coupling_eV": 0.06, "spin_orbit_coupling_included": true, "bare_ionisation_energy_eV": 5.72, "bare_electron_affinity_eV": 4.84}, "film": {"formula": "RuSi", "space_group": "P2_13", "lattice_lengths_A": [4.701, 4.701, 4.701], "face": "(100)", "cells_in_the_ending": 1, "outer_planes_before_relaxing": "RuSi, RuSi at 1.1 Å, RuSi at 2.4 Å", "on_the_relaxed_bare_face": "each element's outermost atom lies at a depth of 0.0 Å for Ru and 0.0 Å for Si", "note": "The lattice lengths are the unstrained crystal's, and the bare levels the strained film's.", "hse06_gap_eV": 0.7, "r2scan_rvv10_gap_without_spin_orbit_coupling_eV": 0.3, "spin_orbit_coupling_included": true, "bare_ionisation_energy_eV": 4.97, "bare_electron_affinity_eV": 4.27}, "fit": "1 cell of RuSi(100) on 2 of CdO(100), with [001] along [001], in 22.1 Å² and 80 atoms; the film is strained by +0.1% and +0.1% in the plane and +0.1% along its normal", "values": {"valence_offset_eV": 1.63, "conduction_offset_eV": 1.44, "work_of_separation_J_per_m2": 2.14, "shortest_distance_across_A": 1.77, "interface_dipole_eV": 0.87, "alignment": "a broken gap (type III), with the lower conduction edge in CdO and the higher valence edge in RuSi"}, "standard_errors": {"valence_offset_eV": 0.2, "conduction_offset_eV": 0.2, "interface_dipole_eV": 0.2}, "definitions": {"valence_offset_eV": "The film's valence edge less the substrate's.", "conduction_offset_eV": "The film's conduction edge less the substrate's.", "work_of_separation_J_per_m2": "The energy to part the interface into two relaxed slabs, with the film still strained.", "shortest_distance_across_A": "The shortest distance between an atom of the substrate and one of the film.", "interface_dipole_eV": "How far joining raises the film's levels against the substrate's, from where a common vacuum level puts them.", "standard_errors": "Rough allowances for tied endings, a field in a slab, charge in r²SCAN's bands or a semimetal's gap on the k-mesh. They aren't statistical, and leave out the method's own error."}, "search": ["the learned potential PET-MAD, with D3's dispersion, relaxed 32 placings, and has a work of separation of 2.33 J/m² for this one", "CdO ends, before relaxing and in one cell of its face, in CdO, CdO at 2.4 Å", "RuSi ends, before relaxing and in one cell of its face, in RuSi, RuSi at 1.1 Å, RuSi at 2.4 Å", "RuSi is chiral, and the search may have laid it in either hand"], "other_endings": [], "bonding": "shortest distance across 1.77 Å (Si–O, the film's atom first); contacts within 1.17 times their covalent radii and 0.7 Å of both atoms' shortest: Si–O 4.5 per nm² at 1.77 Å, Ru–O 4.5 per nm² at 2.34 Å, Ru–Cd 9.0 per nm² at 2.71–2.93 Å", "structure": {"cell_A": [[3.327, 3.327, 0.0], [-3.327, 3.327, 0.0], [0.0, 0.0, 60.48]], "symbols": "Cd O Cd O Cd O Cd O Cd O Cd O Cd O Cd O Cd O Cd O Cd O Cd O Cd O Cd O Cd O Cd O Cd O Cd O Cd O Cd O Ru Si Si Ru Ru Si Si Ru Ru Si Si Ru Ru Si Si Ru Ru Si Si Ru Ru Si Si Ru Ru Si Si Ru Ru Si Si Ru Ru Si Si Ru Ru Si Si Ru", "substrate_atoms": 40, "positions_from_the_learned_potential_A": [[-1.66, 4.99, 7.76], [-0.0, 6.65, 7.75], [3.32, 3.33, 10.08], [1.66, 1.66, 10.09], [1.66, 1.66, 12.42], [0.0, 0.0, 12.42], [0.0, 0.0, 14.77], [1.66, 1.66, 14.77], [1.66, 1.66, 17.13], [0.0, 0.0, 17.13], [0.0, 0.0, 19.48], [1.66, 1.66, 19.48], [1.66, 1.66, 21.83], [0.0, 0.0, 21.83], [0.0, 0.0, 24.19], [1.66, 1.66, 24.19], [-1.64, 5.0, 26.5], [0.01, 0.02, 26.56], [0.04, 0.09, 28.79], [-1.62, 4.97, 28.84], [1.66, 4.99, 7.76], [-0.0, 3.33, 7.75], [-0.0, 3.33, 10.08], [1.66, 4.99, 10.09], [1.66, 4.99, 12.42], [0.0, 3.33, 12.42], [0.0, 3.33, 14.77], [1.66, 4.99, 14.77], [1.66, 4.99, 17.13], [0.0, 3.33, 17.13], [0.0, 3.33, 19.48], [1.66, 4.99, 19.48], [1.66, 4.99, 21.83], [0.0, 3.33, 21.83], [0.0, 3.33, 24.19], [1.66, 4.99, 24.19], [1.65, 4.98, 26.46], [-0.01, 3.31, 26.64], [-0.05, 3.24, 28.94], [1.6, 4.97, 29.14], [-1.97, 3.46, 52.73], [0.28, 2.32, 52.7], [-0.37, 5.15, 52.01], [1.95, 4.03, 51.85], [-0.37, 3.14, 50.52], [0.66, 0.72, 50.51], [1.28, 4.63, 49.64], [2.13, 2.37, 49.5], [-2.09, 3.25, 48.28], [0.17, 2.37, 48.13], [-0.42, 5.11, 47.31], [2.05, 4.04, 47.15], [-0.42, 3.17, 45.94], [0.66, 0.71, 45.78], [1.25, 4.62, 44.96], [2.11, 2.37, 44.8], [-2.08, 3.24, 43.58], [0.17, 2.37, 43.43], [-0.42, 5.11, 42.61], [2.05, 4.04, 42.45], [-0.42, 3.17, 41.23], [0.66, 0.71, 41.08], [1.25, 4.62, 40.25], [2.11, 2.37, 40.1], [-2.08, 3.24, 38.88], [0.17, 2.37, 38.72], [-0.42, 5.11, 37.9], [2.05, 4.04, 37.74], [-0.42, 3.17, 36.53], [0.66, 0.71, 36.37], [1.25, 4.62, 35.55], [2.12, 2.37, 35.4], [-2.09, 3.24, 34.18], [0.17, 2.39, 34.05], [-0.44, 5.11, 33.19], [2.02, 4.08, 33.12], [-0.39, 3.1, 31.84], [-2.69, 3.93, 31.7], [1.21, 4.86, 30.85], [2.17, 2.38, 30.98]], "relaxed_positions_A": [[-1.66, 4.99, 7.76], [-0.0, 6.65, 7.75], [3.32, 3.33, 10.08], [1.66, 1.66, 10.09], [1.66, 1.66, 12.42], [0.0, 0.0, 12.42], [0.0, 0.0, 14.77], [1.66, 1.66, 14.77], [1.66, 1.66, 17.13], [0.0, 0.0, 17.13], [0.0, 0.0, 19.48], [1.66, 1.66, 19.48], [1.66, 1.66, 21.83], [0.0, 0.0, 21.83], [0.0, 0.0, 24.19], [1.66, 1.66, 24.19], [-1.65, 5.01, 26.51], [0.01, 0.02, 26.55], [0.03, 0.1, 28.79], [-1.63, 5.0, 28.83], [1.66, 4.99, 7.76], [-0.0, 3.33, 7.75], [-0.0, 3.33, 10.08], [1.66, 4.99, 10.09], [1.66, 4.99, 12.42], [0.0, 3.33, 12.42], [0.0, 3.33, 14.77], [1.66, 4.99, 14.77], [1.66, 4.99, 17.13], [0.0, 3.33, 17.13], [0.0, 3.33, 19.48], [1.66, 4.99, 19.48], [1.66, 4.99, 21.83], [0.0, 3.33, 21.83], [0.0, 3.33, 24.19], [1.66, 4.99, 24.19], [1.64, 4.98, 26.48], [-0.02, 3.31, 26.64], [-0.07, 3.24, 28.99], [1.57, 4.97, 29.11], [-1.95, 3.46, 52.77], [0.3, 2.32, 52.74], [-0.35, 5.16, 52.05], [1.97, 4.04, 51.89], [-0.35, 3.15, 50.56], [0.67, 0.73, 50.55], [1.3, 4.63, 49.68], [2.15, 2.38, 49.54], [-2.08, 3.26, 48.32], [0.19, 2.38, 48.17], [-0.4, 5.12, 47.35], [2.07, 4.04, 47.2], [-0.4, 3.18, 45.98], [0.68, 0.72, 45.82], [1.27, 4.63, 45.0], [2.13, 2.38, 44.84], [-2.06, 3.24, 43.62], [0.19, 2.38, 43.47], [-0.4, 5.12, 42.65], [2.07, 4.04, 42.49], [-0.4, 3.18, 41.27], [0.68, 0.72, 41.12], [1.27, 4.63, 40.29], [2.13, 2.38, 40.14], [-2.06, 3.24, 38.92], [0.19, 2.38, 38.77], [-0.4, 5.12, 37.94], [2.07, 4.04, 37.79], [-0.4, 3.18, 36.57], [0.68, 0.72, 36.41], [1.26, 4.64, 35.58], [2.13, 2.37, 35.45], [-2.07, 3.26, 34.23], [0.19, 2.4, 34.09], [-0.39, 5.09, 33.23], [2.02, 4.07, 33.17], [-0.39, 3.06, 31.89], [-2.68, 3.89, 31.73], [1.25, 4.84, 30.85], [2.2, 2.38, 31.0]], "largest_force_eV_per_A": 0.068}, "notes_on_the_results": {"warnings": ["The slab of CdO carries a field, by which its levels are put 0.50 eV lower at the interface than in its middle. The values are less sure for that.", "r²SCAN all but closes CdO's gap, so its edges are less sure.", "Alone, the slab of RuSi has states deep in its gap, as a face that isn't fully reconstructed does. Its bare levels, the dipole and the work may therefore be far from a real surface's, and so may the line-up where the crystals hardly bond.", "In r²SCAN's narrower gaps the two crystals' bands overlap, so charge that passes between them may make the offsets too small."]}, "run_times": ["structure search with the learned potential PET-MAD and D3 (80 atoms): 95 s on 16 vCPUs (AMD EPYC).", "r²SCAN+rVV10 potentials and edges of a bulk crystal in our DFT code, 2 runs (2 to 8 atoms): 6 s each on 16 vCPUs (AMD EPYC).", "HSE06 band edges of a bulk crystal in our DFT code, 2 runs (2 to 8 atoms): 5 to 9 s each on 16 vCPUs (AMD EPYC).", "r²SCAN+rVV10 relaxation of a slab in our DFT code, 3 runs (40 to 80 atoms): 38 to 194 s each on 16 vCPUs (AMD EPYC).", "r²SCAN+rVV10 single point of a slab in our DFT code, 3 runs (40 to 80 atoms): 31 to 142 s each on 16 vCPUs (AMD EPYC, Intel Xeon)."]}